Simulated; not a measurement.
{"series": "Adsorption of the hydrides of C, N, O and F on GaN(0001), with NH₂ on three in four of the top Ga atoms and NH₃ on the rest", "what_changes": "the element", "about": "These values are gathered from the members' own records, and the series may have further members that aren't given here. A pair of members is compared in the methods that have both. The methods disagree on it if two put it in opposite orders, each by more than any stated margin, and it's otherwise too close to tell if one is within that margin. Signs are counted likewise. A percentage is null where the mean size is within the margin. Agreement between methods doesn't show that they're right.", "quantities": [{"quantity": "adsorption energy, in eV", "methods_and_checks": ["Plane-wave PAW DFT, with one adsorbate in a periodic slab's cell. A learned potential proposed the poses, r²SCAN+rVV10 relaxed the best, and the other functionals took its lowest structure, which they relaxed again on metals and left as it was elsewhere, so another form may be lower in them. Each value is for the lowest structure found in which the adsorbate stays whole, counted from the clean slab and the free adsorbate, and is negative for binding. A member that reacted in every start, or in effect in its lowest structure, is missing. Reactions weren't searched for and no barrier was calculated, so a member with no remark on a lower product may be only metastable too. Members can also differ in their cell, as each one's coverage shows, and unlike surfaces in their slab's thickness and in how fully they're ended."], "members": [{"member": "CH4", "note": "1.0 per nm²; no bond to the surface; its class is unchecked against measurements", "r²SCAN+rVV10": -0.14, "rev-vdW-DF2": -0.12, "RPBE-D3": -0.15, "HSE06-D3": -0.15, "ωB97M-V": -0.15}, {"member": "NH3", "note": "1.0 per nm²; no bond to the surface; its class is unchecked against measurements", "r²SCAN+rVV10": -0.29, "rev-vdW-DF2": -0.25, "RPBE-D3": -0.22, "HSE06-D3": -0.28, "ωB97M-V": -0.29}, {"member": "H2O", "note": "1.0 per nm²; hydrogen-bonded; its class is unchecked against measurements", "r²SCAN+rVV10": -0.37, "rev-vdW-DF2": -0.31, "RPBE-D3": -0.31, "HSE06-D3": -0.34, "ωB97M-V": -0.32}, {"member": "HF", "note": "1.0 per nm²; hydrogen-bonded; the search also met a lower product of a reaction, at -1.44 eV in r²SCAN+rVV10; its class is unchecked against measurements", "r²SCAN+rVV10": -0.53, "rev-vdW-DF2": -0.45, "RPBE-D3": -0.42, "HSE06-D3": -0.46, "ωB97M-V": -0.36}], "agreement": {"margin": 0.05, "all methods": {"on_each_member's_sign": {"agree": 4, "disagree": 0}, "on_each_pair's_order": {"agree": 4, "disagree": 0, "too_close_to_tell": 2}}, "rev-vdW-DF2 against r²SCAN+rVV10": {"on_each_member's_sign": {"agree": 4, "disagree": 0}, "on_each_pair's_order": {"agree": 6, "disagree": 0}, "mean_difference": 0.05, "mean_absolute_difference_as_percent_of_the_mean_size": 15.0, "mean_absolute_difference_in_changes_between_members_as_percent_of_their_mean_size": 16.0}, "RPBE-D3 against r²SCAN+rVV10": {"on_each_member's_sign": {"agree": 4, "disagree": 0}, "on_each_pair's_order": {"agree": 6, "disagree": 0}, "mean_difference": 0.0575, "mean_absolute_difference_as_percent_of_the_mean_size": 18.8, "mean_absolute_difference_in_changes_between_members_as_percent_of_their_mean_size": 29.6}, "HSE06-D3 against r²SCAN+rVV10": {"on_each_member's_sign": {"agree": 4, "disagree": 0}, "on_each_pair's_order": {"agree": 6, "disagree": 0}, "mean_difference": 0.025, "mean_absolute_difference_as_percent_of_the_mean_size": 9.0, "mean_absolute_difference_in_changes_between_members_as_percent_of_their_mean_size": 20.8}, "ωB97M-V against r²SCAN+rVV10": {"on_each_member's_sign": {"agree": 4, "disagree": 0}, "on_each_pair's_order": {"agree": 4, "disagree": 0, "too_close_to_tell": 2}, "mean_difference": 0.0525, "mean_absolute_difference_as_percent_of_the_mean_size": 17.3, "mean_absolute_difference_in_changes_between_members_as_percent_of_their_mean_size": 47.2}}}]}